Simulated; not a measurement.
{"property": "segregation of a dopant, solute or vacancy to a planar fault", "host": "GaP", "host_structure": "zinc-blende", "fault": "coherent twin boundary on (1 1 1)", "guest": "Te on a site of P, at a charge of +1", "series": ["Guests on sites of P at the coherent twin boundary on (1 1 1) in zinc-blende GaP"], "definition": "A segregation energy is that of the cell with the guest at a site, less that with it at the reference, 8.3 Å from the fault's middle. A negative one means that the fault binds the guest. The twin is a rotated one, which keeps the crystal's polarity. The cell has a uniform background of opposite charge, and no free carriers. The record is for this charge alone, which needn't be the stable one. The fault is polar: in r²SCAN an electron's potential energy steps by −0.003 eV across it, as the height rises towards the cation face. So a positive guest lies 0.003 eV higher anywhere above the fault, until free carriers screen the step. Its energies are shifted to count from the crystal on the other side, with the repeated cell's own field taken out. Every method takes r²SCAN's step, so they agree more than they otherwise would. ", "method": "r²SCAN in VASP 6.6.1, with plane waves and PAW, in a fixed periodic cell of 288 sites, in which the faults lie 19 Å apart and the guest 13.4 Å from its images. The learned potential PET-MAD, which knows no charge, relaxed 24 starts, with the guest or its neighbours pushed off each site. r²SCAN relaxed every atom, from each ideal site, shaken and without symmetry. It took the PAW files P, Ga and Te_GW, and our own optimiser moved the atoms. Any Bader charges are critic2's, on VASP's grid, and any moments are within the PAW spheres. The plane waves had a cutoff of 350 eV, with Gaussian smearing of 0.01 eV, and energies are taken to zero width. The k-mesh was 2×2×1, shifted off Γ. Each final structure was run with and without spin, unless it had closed shells and a gap of over 0.4 eV, and the lower state kept. HSE06 and PBEsol repeated the main sites as single points on r²SCAN's structures, at 350 and 350 eV. The structures were scaled by 1.001 for PBEsol, which brings the pure host to that functional's own volume. HSE06 began from r²SCAN's spin, at the one k-point (¼, ¼, ¼) and with a coarser grid for the orbitals, and its energies add r²SCAN's change from those to its own mesh and grid. There is no spin–orbit coupling, and no vibration or temperature. Neighbours are listed out to 2.89 Å, or to 1.22 times the nearest one's distance if that is more. The clean fault's and the perfect crystal's values are from smaller cells, with their own meshes and cutoffs. VASP's warning BRMIX is harmless where it comes from starting a charged cell with neutral atoms' densities.", "known_errors": "No segregation energy has been checked against a measurement. Wider or longer cells moved ten guests' energies by 0.003 eV (3%) on average, and at most by 0.019. A search with about three times the starts, and harder shakes, changed one of 32 cases drawn at random by over 0.01 eV: an interstitial H, by 0.08. None of those guests had a lone pair. Any checks and tests that are quoted were made in another program, our DFT code, on like cells. On 33 cases in semiconductors, the two programs' segregation energies differed on average by 0.005 eV (2%) in r²SCAN and 0.004 (2%) in HSE06, and at most by 0.04 of 1.5 eV.", "segregation_energy_on_the_site_nearest_the_fault's_middle_eV": {"r2SCAN": -0.04, "HSE06": -0.033, "PBEsol": -0.035}, "agreement": "The methods agree on the sign. They span 0.007, or 19% of their mean size.", "sites": [{"height_ang": 1.19, "segregation_energy_eV": {"r2SCAN": -0.04, "HSE06": -0.033, "PBEsol": -0.035}, "r2SCAN": {"without_the_guest": {"stacking": "hexagonal", "neighbours_ang": "3 Ga at 2.368, 1 Ga at 2.378"}, "neighbours_ang": "3 Ga at 2.646, 1 Ga at 2.660", "move_off_the_site_ang": 0.0, "bader_charge_e": -0.5, "gap_on_a_mesh_that_misses_the_band_edges_eV": 1.8}}, {"height_ang": -1.98, "segregation_energy_eV": {"r2SCAN": -0.011, "HSE06": -0.008, "PBEsol": -0.012}, "r2SCAN": {"without_the_guest": {"stacking": "cubic", "neighbours_ang": "4 Ga at 2.368"}, "neighbours_ang": "4 Ga at 2.648", "move_off_the_site_ang": 0.01, "bader_charge_e": -0.5, "gap_on_a_mesh_that_misses_the_band_edges_eV": 1.78}}, {"height_ang": 4.35, "segregation_energy_eV": {"r2SCAN": 0.0}, "r2SCAN": {"without_the_guest": {"stacking": "cubic", "neighbours_ang": "4 Ga at 2.367"}, "neighbours_ang": "3 Ga at 2.643, 1 Ga at 2.649", "move_off_the_site_ang": 0.0, "bader_charge_e": -0.5, "gap_on_a_mesh_that_misses_the_band_edges_eV": 1.83}}, {"height_ang": -5.14, "segregation_energy_eV": {"r2SCAN": -0.002}, "r2SCAN": {"without_the_guest": {"stacking": "cubic", "neighbours_ang": "4 Ga at 2.367"}, "neighbours_ang": "3 Ga at 2.644, 1 Ga at 2.649", "move_off_the_site_ang": 0.01, "bader_charge_e": -0.5, "gap_on_a_mesh_that_misses_the_band_edges_eV": 1.86}}, {"height_ang": 7.5, "segregation_energy_eV": {"r2SCAN": 0.002}, "r2SCAN": {"without_the_guest": {"stacking": "cubic", "neighbours_ang": "4 Ga at 2.367"}, "neighbours_ang": "3 Ga at 2.644, 1 Ga at 2.650", "move_off_the_site_ang": 0.0, "bader_charge_e": -0.5, "gap_on_a_mesh_that_misses_the_band_edges_eV": 1.86}}, {"height_ang": -8.29, "role": "the reference", "stands_at_eV": 0.0, "r2SCAN": {"without_the_guest": {"stacking": "cubic", "neighbours_ang": "4 Ga at 2.367"}, "neighbours_ang": "3 Ga at 2.644, 1 Ga at 2.649", "move_off_the_site_ang": 0.0, "bader_charge_e": -0.5, "gap_on_a_mesh_that_misses_the_band_edges_eV": 1.88}}], "clean_fault_r2SCAN": {"energy_mJ_per_m2": 20.4, "expansion_along_the_normal_ang": 0.013, "volume_for_each_site_ang3": 20.43}, "perfect_crystal_r2SCAN": {"space_group": "F-43m (216)", "unstrained_cell_to_which_the_indices_refer": {"a_ang": 5.466, "b_ang": 5.466, "c_ang": 5.466, "alpha": 90.0, "beta": 90.0, "gamma": 90.0}, "bulk_modulus_at_fixed_shape_and_sites_GPa": 91, "unstrained_gap_on_its_own_denser_mesh_eV": 1.9}, "structures_r2SCAN": {"about": "The atoms are those nearest the guest, in Å from it, with z along the fault's normal.", "cell_ang": [[11.596, -6.695, 0.0], [0.0, 13.39, 0.0], [0.0, 0.0, 37.899]], "at_a_height_of_1.19_ang": ["Te 0.000 0.000 0.000", "Ga 2.158 1.245 0.893", "Ga 0.000 -2.491 0.893", "Ga -2.157 1.246 0.893", "Ga 0.000 0.000 -2.660", "P -1.963 -3.388 -0.003", "P -3.915 -0.005 -0.003", "P 1.953 3.394 -0.003", "P 3.916 -0.006 -0.003", "P 1.963 -3.388 -0.003", "P -1.952 3.394 -0.003", "P 0.001 -2.254 3.215", "P -1.952 1.127 3.216", "P 1.953 1.127 3.216", "P -1.966 1.135 -3.216", "P 1.966 1.135 -3.216", "P 0.001 -2.270 -3.216"], "at_the_reference": ["Te 0.000 0.000 0.000", "Ga -2.155 -1.245 0.892", "Ga 2.155 -1.245 0.892", "Ga 0.000 2.488 0.892", "Ga 0.001 0.001 -2.649", "P 1.963 3.387 -0.004", "P -1.963 3.386 -0.004", "P 3.915 0.006 -0.004", "P -1.951 -3.394 -0.004", "P 1.951 -3.394 -0.004", "P -3.915 0.006 -0.004", "P 0.001 -2.271 -3.198", "P 1.967 1.136 -3.199", "P -1.967 1.136 -3.199", "P -0.001 2.253 3.216", "P 1.952 -1.129 3.215", "P -1.953 -1.129 3.215"]}, "run_times": ["r²SCAN relaxation of the perfect crystal, in VASP (2 atoms): 101 s on 16 vCPUs (AMD EPYC).", "r²SCAN relaxation of a fault, with single points of it and of the perfect crystal, in VASP, 2 runs (24 to 44 atoms): 534 to 1,458 s each on 32 vCPUs (AMD EPYC).", "a search of a guest's sites and forms on the learned potential PET-MAD (288 atoms): 205 s on 16 vCPUs (AMD EPYC).", "r²SCAN runs of the wide cell without a guest, in VASP, 2 runs (288 atoms): 1,024 to 5,786 s each on 32 vCPUs (AMD EPYC).", "r²SCAN relaxation and single point of a guest at one site, in VASP, 6 runs (288 atoms): 3,839 to 6,991 s each on 32 vCPUs (AMD EPYC).", "HSE06 single points on r²SCAN's structures, in VASP, 3 runs (288 atoms): 4,839 to 5,901 s each on 32 vCPUs (AMD EPYC, Intel Xeon).", "PBEsol search for the perfect crystal's volume, in VASP (2 atoms): 11 s on 16 vCPUs (AMD EPYC).", "PBEsol single points on r²SCAN's structures, in VASP, 3 runs (288 atoms): 629 to 874 s each on 32 vCPUs (AMD EPYC)."]}